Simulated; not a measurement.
{"material": "Fddd TiGe₂(010) on Cmce Ba₅Sb₄(201)", "family": "metals on semiconductors and insulators", "design": {"substrate": "Ba5Sb4", "film": "TiGe2", "fit": 1}, "method": "One abrupt interface between two stoichiometric slabs in vacuum, at 0 K, with the film strained to the substrate. Indices are on the axes of each space group's standard setting. Each crystal was relaxed beforehand in r²SCAN+rVV10 in VASP. The learned potential PET-MAD ranked its faces and endings, and with D3 chose the arrangement, and but for magnetic metals and some other magnets set the film's thinning and inner displacements and each slab's far face, which DFT holds as they are. r²SCAN+rVV10 in our DFT code (PAW, 480 eV, dipole correction) relaxed up to 6 Å on each side of the interface, and the same atoms of each slab alone, for up to three pairs of endings. The values are those of the pair with the highest work of separation less the cost of its two cuts, which is the potential's less what the bare slabs gain in DFT. Band edges are those of the unstrained bulk crystals in HSE06, plus any spin–orbit shift from r²SCAN in VASP, lined up by the atoms' potentials in each slab's middle, and followed to the interface along any field there.", "check_against_measurements": {"summary": "The barriers were compared with published measurements on 249 pairs, whatever face was measured and with a pair's two barriers related by its measured gap, and were 0.45 eV off for electrons and 0.53 for holes (root mean square), with the largest misses on wide gaps. Their differences between two substrates under one metal beat predicting none, though for electrons only narrowly without the gaps of over 5 eV, but those between two metals on one substrate didn't: they were 0.44 eV off against 0.38, though 70% of those measured at 0.2 eV or more had the right sign. The works were compared with those of 62 pairs, mostly from liquid drops on ceramics or glass and then raised by 28% (the median by which the solid metals' calculated surface energies exceed their liquids' measured surface tensions), and were 0.76 J/m² too high on average, most of all on nitrides, SiC and diamond, and their differences were worse than predicting none (1.04 against 0.54 J/m²). The dipole is unchecked. Where two metals' barriers were calculated to differ by 0.65 eV or more, the measured difference was typically a third of that, so a ranking of metals is the calculation's, and may not hold in real contacts. The 25 electron barriers that were calculated at 0.6 eV or less, with 1.5 eV or more for holes, were 0.5 eV too low on average. About a fifth of the library was added after this comparison: most of its magnets, ordered alloys and semimetals, every crystal of over 24 atoms, and those with Pr, Nd or a noble gas. Eleven electron barriers with those metals, seven of them Cr's, were then 0.77 eV off, or 0.43 without Cr on BN, which was 2.2 eV too low. Three more were stopped unfinished.", "properties": {"electron barrier": {"bar": "missed, with an error in a change of substrate of 0.63 eV, against a bar of 0.40 and 1.31 for predicting no change", "least_change_taken_as_resolved": "0.65 eV"}, "hole barrier": {"bar": "missed, with an error in a change of substrate of 0.80 eV, against a bar of 0.40 and 1.71 for predicting no change", "least_change_taken_as_resolved": "0.8 eV"}}, "failed": {"a barrier's change between two metals on one substrate": "an error of 0.44 eV, against a bar of 0.40 and 0.38 for predicting no change", "work of separation": "an error in a change of 1.04 J/m², against a bar of 0.45 and 0.54 for predicting no change"}}, "known_limit": "Against measurements of liquid metals on crystals with a gap, this method's works of separation did worse than predicting no change. They are those of ideal, clean faces, and can be many times the measured ones, above all on diamond, SiC and nitrides. Our DFT code often warns that a k-mesh, which is shifted off Γ, lacks the crystal's symmetry. For 107 bulk crystals with that warning, the HSE06 gaps were within 0.1 eV of VASP's. Its effect on the slabs is untested.", "warnings": ["Nothing tests how far the two crystals would react in time, or whether this interface could be grown. Other faces, endings or oxygen contents can give very different values."], "caution": "Some of these results are doubtful; see the notes after them.", "substrate": {"formula": "Ba5Sb4", "space_group": "Cmce", "lattice_lengths_A": [17.812, 9.064, 9.107], "face": "(201)", "cells_in_the_ending": 1, "outer_planes_before_relaxing": "BaSb₂, Ba₂ at 0.7 Å, Ba at 1.1 Å, BaSb₂ at 1.5 Å", "on_the_relaxed_bare_face": "each element's outermost atom lies at a depth of 0.0 Å for Ba and 0.2 Å for Sb", "hse06_gap_eV": 0.71, "r2scan_rvv10_gap_without_spin_orbit_coupling_eV": 0.46, "spin_orbit_coupling_included": true, "bare_ionisation_energy_eV": 3.18, "bare_electron_affinity_eV": 2.47}, "film": {"formula": "TiGe2", "space_group": "Fddd", "lattice_lengths_A": [5.016, 8.589, 8.74], "face": "(010)", "cells_in_the_ending": 1, "outer_planes_before_relaxing": "Ge, Ti at 0.7 Å, Ge at 1.4 Å, Ge at 2.1 Å", "on_the_relaxed_bare_face": "each element's outermost atom lies at a depth of 0.0 Å for Ge and 0.7 Å for Ti", "note": "The lattice lengths are the unstrained crystal's, and the bare levels the strained film's.", "bare_work_function_eV": 4.66}, "fit": "5 cells of TiGe₂(010) on 1 of Ba₅Sb₄(201), with [001] along [010], in 115.5 Å² and 153 atoms; the film is strained by +3.7% and +1.6% in the plane and −1.2% along its normal", "values": {"electron_barrier_eV": 0.21, "hole_barrier_eV": 0.5, "work_of_separation_J_per_m2": 1.2, "shortest_distance_across_A": 2.79, "interface_dipole_eV": 1.97}, "standard_errors": {}, "definitions": {"electron_barrier_eV": "The substrate's conduction edge less the Fermi level.", "hole_barrier_eV": "The Fermi level less the substrate's valence edge.", "work_of_separation_J_per_m2": "The energy to part the interface into two relaxed slabs, with the film still strained.", "shortest_distance_across_A": "The shortest distance between an atom of the substrate and one of the film.", "interface_dipole_eV": "How far joining raises the film's levels against the substrate's, from where a common vacuum level puts them."}, "search": ["the learned potential PET-MAD, with D3's dispersion, relaxed 32 placings, and has a work of separation of 1.30 J/m² for this one", "Ba₅Sb₄ ends, before relaxing and in one cell of its face, in BaSb₂, Ba₂ at 0.7 Å, Ba at 1.1 Å, BaSb₂ at 1.5 Å", "TiGe₂ ends, before relaxing and in one cell of its face, in Ge, Ti at 0.7 Å, Ge at 1.4 Å, Ge at 2.1 Å"], "other_endings": [], "bonding": "shortest distance across 2.79 Å (Ge–Sb, the film's atom first); contacts within 1.17 times their covalent radii and 0.7 Å of both atoms' shortest: Ge–Sb 1.7 per nm² at 2.79–2.80 Å, Ti–Sb 3.5 per nm² at 2.91–3.37 Å, Ge–Ba 8.7 per nm² at 3.06–3.76 Å, Ti–Ba 1.7 per nm² at 3.61–3.70 Å", "structure": {"cell_A": [[9.064, 0.0, 0.0], [-4.532, 12.738, 0.0], [0.0, 0.0, 48.0]], "symbols": "Ba Sb Sb Ba Ba Ba Sb Sb Ba Ba Sb Sb Ba Ba Ba Sb Sb Ba Ba Sb Sb Ba Ba Ba Sb Sb Ba Ba Sb Sb Ba Ba Ba Sb Sb Ba Ba Sb Sb Ba Ba Ba Sb Sb Ba Ba Sb Sb Ba Ba Ba Sb Sb Ba Ba Sb Sb Ba Ba Ba Sb Sb Ba Ge Ti Ge Ge Ti Ge Ge Ti Ge Ge Ti Ge Ge Ti Ge Ge Ti Ge Ge Ti Ge Ge Ti Ge Ge Ti Ge Ge Ti Ge Ge Ti Ge Ge Ti Ge Ge Ti Ge Ge Ti Ge Ge Ti Ge Ge Ti Ge Ge Ti Ge Ge Ti Ge Ge Ti Ge Ge Ti Ge Ge Ti Ge Ge Ti Ge Ge Ti Ge Ge Ti Ge Ge Ti Ge Ge Ti Ge Ge Ti Ge Ge Ti Ge Ge Ti Ge Ge Ti Ge", "substrate_atoms": 63, "positions_from_the_learned_potential_A": [[2.63, 9.72, 7.12], [3.38, 5.77, 7.32], [0.31, 12.53, 7.23], [2.08, 1.71, 7.68], [0.07, 5.9, 7.97], [-1.65, 9.95, 8.19], [4.68, 11.75, 8.65], [5.76, 6.66, 8.65], [5.98, 3.02, 8.55], [1.61, 12.13, 10.35], [1.02, 8.47, 10.21], [-0.02, 3.38, 10.2], [2.97, 5.24, 10.8], [4.58, 9.15, 11.02], [1.56, 0.43, 11.41], [4.52, 2.22, 11.6], [-0.97, 9.92, 11.79], [-1.54, 6.3, 11.83], [7.52, 2.62, 13.4], [3.51, 11.72, 13.49], [4.53, 6.73, 13.55], [1.54, 8.46, 13.94], [-0.0, 12.45, 14.21], [2.99, 3.71, 14.47], [0.0, 5.45, 14.86], [1.02, 0.45, 14.93], [-2.99, 9.55, 15.01], [6.07, 5.87, 16.59], [5.56, 2.24, 16.67], [-0.0, 9.98, 16.74], [2.99, 11.71, 17.12], [-0.0, 2.97, 17.39], [1.54, 6.97, 17.66], [4.53, 8.7, 18.04], [3.51, 3.71, 18.11], [2.99, 0.07, 18.19], [-1.54, 9.13, 19.77], [-1.02, 5.49, 19.85], [-0.0, 0.5, 19.92], [6.07, 2.23, 20.31], [4.53, 6.23, 20.57], [2.99, 10.22, 20.84], [0.0, 11.96, 21.23], [1.02, 6.96, 21.29], [1.54, 3.33, 21.38], [-3.05, 12.37, 22.95], [5.55, 8.72, 23.03], [4.49, 3.88, 23.3], [-1.52, 5.46, 23.48], [-0.09, 9.45, 23.59], [5.86, 0.74, 24.08], [-0.17, 2.35, 24.4], [3.55, 10.27, 24.47], [2.94, 6.8, 24.38], [2.38, 3.7, 26.17], [-1.08, 11.71, 25.88], [-0.06, 6.67, 26.5], [-2.85, 8.64, 26.71], [0.41, 0.01, 27.07], [7.07, 3.63, 27.07], [3.8, 6.47, 27.95], [4.11, 1.1, 27.76], [1.47, 9.88, 27.15], [-0.64, 6.68, 40.88], [-2.92, 10.52, 40.19], [-0.66, 9.24, 39.72], [6.13, 7.97, 39.16], [-0.68, 6.7, 38.18], [-2.94, 10.52, 37.49], [-0.67, 9.25, 36.93], [6.13, 7.97, 36.19], [-0.67, 6.7, 35.44], [-2.94, 10.52, 34.73], [-0.66, 9.26, 33.97], [6.14, 7.97, 33.29], [-0.68, 6.7, 32.61], [-2.91, 10.5, 32.02], [-0.74, 4.19, 30.99], [6.19, 8.0, 30.51], [-0.63, 6.69, 29.72], [-2.98, 10.55, 29.39], [3.89, 4.13, 40.88], [1.61, 7.97, 40.19], [3.87, 6.69, 39.72], [1.6, 5.42, 39.16], [3.86, 4.15, 38.18], [1.59, 7.97, 37.49], [3.86, 6.7, 36.93], [1.59, 5.43, 36.19], [3.86, 4.15, 35.44], [1.59, 7.97, 34.73], [3.86, 6.7, 34.06], [1.58, 5.41, 33.31], [3.86, 4.12, 32.64], [1.6, 7.97, 32.05], [3.84, 1.62, 31.16], [1.55, 5.4, 30.6], [3.77, 4.21, 29.9], [1.67, 7.81, 29.45], [8.43, 1.58, 40.88], [6.14, 5.43, 40.19], [-0.66, 4.14, 39.72], [6.13, 2.88, 39.16], [8.39, 1.6, 38.18], [6.13, 5.42, 37.49], [-0.67, 4.15, 36.93], [6.13, 2.88, 36.19], [8.39, 1.6, 35.44], [6.13, 5.43, 34.73], [-0.69, 4.14, 33.99], [6.11, 2.88, 33.29], [8.38, 1.6, 32.74], [6.09, 5.45, 31.98], [3.93, 11.78, 31.12], [6.03, 2.83, 30.3], [8.36, 1.63, 30.11], [6.05, 5.61, 29.33], [-0.64, 11.77, 40.88], [1.61, 2.88, 40.19], [3.87, 1.59, 39.72], [1.6, 0.33, 39.16], [-0.68, 11.79, 38.18], [1.59, 2.87, 37.49], [3.86, 1.6, 36.93], [1.59, 0.33, 36.19], [-0.67, 11.79, 35.44], [1.59, 2.88, 34.73], [3.87, 1.61, 34.02], [1.62, 0.32, 33.31], [-0.66, 11.8, 32.62], [1.58, 2.87, 31.94], [-0.62, 9.23, 30.94], [1.6, 0.39, 30.44], [-0.66, 11.86, 29.85], [1.35, 2.96, 29.22], [3.89, 9.22, 40.88], [6.14, 0.33, 40.19], [3.87, 11.78, 39.72], [1.6, 10.52, 39.16], [3.86, 9.25, 38.18], [6.13, 0.33, 37.49], [3.86, 11.79, 36.93], [1.59, 10.52, 36.19], [3.86, 9.24, 35.44], [6.13, 0.33, 34.73], [3.87, 11.8, 34.02], [1.6, 10.54, 33.3], [3.87, 9.27, 32.68], [6.11, 0.34, 31.84], [3.85, 6.71, 31.3], [1.66, 10.56, 30.48], [3.88, 9.14, 29.97], [6.45, 0.18, 29.03]], "relaxed_positions_A": [[2.63, 9.72, 7.12], [3.38, 5.77, 7.32], [0.31, 12.53, 7.23], [2.08, 1.71, 7.68], [0.07, 5.9, 7.97], [-1.65, 9.95, 8.19], [4.68, 11.75, 8.65], [5.76, 6.66, 8.65], [5.98, 3.02, 8.55], [1.61, 12.13, 10.35], [1.02, 8.47, 10.21], [-0.02, 3.38, 10.2], [2.97, 5.24, 10.8], [4.58, 9.15, 11.02], [1.56, 0.43, 11.41], [4.52, 2.22, 11.6], [-0.97, 9.92, 11.79], [-1.54, 6.3, 11.83], [7.52, 2.62, 13.4], [3.51, 11.72, 13.49], [4.53, 6.73, 13.55], [1.54, 8.46, 13.94], [0.0, 12.45, 14.21], [2.99, 3.71, 14.47], [0.0, 5.45, 14.86], [1.02, 0.45, 14.93], [-2.99, 9.55, 15.01], [6.07, 5.87, 16.59], [5.56, 2.24, 16.67], [0.0, 9.98, 16.74], [2.99, 11.71, 17.12], [0.0, 2.97, 17.39], [1.54, 6.97, 17.66], [4.53, 8.7, 18.04], [3.51, 3.71, 18.11], [2.99, 0.07, 18.19], [-1.54, 9.13, 19.77], [-1.02, 5.49, 19.85], [0.0, 0.5, 19.92], [6.07, 2.23, 20.31], [4.53, 6.23, 20.57], [2.99, 10.22, 20.84], [0.0, 11.96, 21.23], [1.02, 6.96, 21.29], [1.54, 3.33, 21.38], [-3.02, 12.37, 22.97], [5.61, 8.7, 22.98], [4.48, 3.87, 23.3], [-1.51, 5.45, 23.45], [-0.05, 9.42, 23.63], [5.82, 0.75, 24.12], [-0.17, 2.34, 24.36], [3.59, 10.26, 24.37], [3.0, 6.8, 24.39], [2.33, 3.78, 26.2], [-1.02, 11.62, 26.0], [-0.02, 6.69, 26.44], [-2.82, 8.63, 26.72], [0.49, 0.06, 27.07], [7.04, 3.67, 27.02], [3.77, 6.53, 27.98], [4.11, 1.19, 27.75], [1.66, 9.87, 27.1], [-0.67, 6.67, 40.94], [-2.96, 10.52, 40.25], [-0.7, 9.24, 39.78], [6.09, 7.97, 39.22], [-0.71, 6.7, 38.24], [-2.97, 10.52, 37.55], [-0.71, 9.25, 37.0], [6.09, 7.97, 36.26], [-0.71, 6.7, 35.51], [-2.97, 10.52, 34.8], [-0.69, 9.26, 33.97], [6.09, 7.97, 33.36], [-0.72, 6.71, 32.6], [-2.96, 10.5, 32.02], [-0.78, 4.19, 31.06], [6.16, 8.0, 30.43], [-0.7, 6.67, 29.74], [-3.06, 10.54, 29.38], [3.86, 4.13, 40.94], [1.58, 7.97, 40.25], [3.83, 6.69, 39.78], [1.56, 5.42, 39.22], [3.82, 4.15, 38.24], [1.56, 7.97, 37.55], [3.83, 6.7, 37.0], [1.56, 5.43, 36.26], [3.82, 4.15, 35.51], [1.56, 7.97, 34.8], [3.83, 6.69, 34.08], [1.54, 5.42, 33.35], [3.81, 4.13, 32.68], [1.59, 7.95, 32.08], [3.83, 1.61, 31.17], [1.5, 5.41, 30.51], [3.74, 4.22, 29.94], [1.53, 7.94, 29.47], [8.39, 1.58, 40.94], [6.11, 5.43, 40.25], [-0.7, 4.14, 39.78], [6.09, 2.88, 39.22], [8.35, 1.6, 38.24], [6.09, 5.42, 37.55], [-0.71, 4.15, 37.0], [6.09, 2.88, 36.26], [8.36, 1.6, 35.51], [6.09, 5.43, 34.8], [-0.74, 4.15, 34.0], [6.07, 2.87, 33.35], [8.34, 1.61, 32.73], [6.04, 5.44, 32.0], [3.9, 11.81, 31.16], [6.01, 2.85, 30.28], [8.36, 1.63, 30.1], [6.03, 5.54, 29.31], [-0.67, 11.77, 40.94], [1.58, 2.88, 40.25], [3.83, 1.59, 39.78], [1.56, 0.33, 39.22], [-0.71, 11.79, 38.24], [1.56, 2.87, 37.55], [3.83, 1.6, 37.0], [1.56, 0.33, 36.26], [-0.71, 11.79, 35.51], [1.56, 2.88, 34.8], [3.82, 1.61, 34.02], [1.58, 0.32, 33.35], [-0.69, 11.79, 32.6], [1.55, 2.87, 31.93], [-0.65, 9.23, 30.99], [1.59, 0.39, 30.39], [-0.7, 11.87, 29.78], [1.39, 2.95, 29.2], [3.86, 9.22, 40.94], [6.11, 0.33, 40.25], [3.83, 11.78, 39.78], [1.56, 10.52, 39.22], [3.82, 9.25, 38.24], [6.09, 0.33, 37.55], [3.83, 11.79, 37.0], [1.56, 10.52, 36.26], [3.82, 9.24, 35.51], [6.09, 0.33, 34.8], [3.84, 11.79, 34.02], [1.57, 10.55, 33.35], [3.83, 9.26, 32.7], [6.09, 0.32, 31.85], [3.81, 6.7, 31.3], [1.61, 10.61, 30.42], [3.82, 9.14, 30.02], [6.42, 0.23, 28.98]], "largest_force_eV_per_A": 0.04}, "notes_on_the_results": {"warnings": ["The joined cell has rearranged, moving an atom of Sb in Ba₅Sb₄ by 1.5 Å, and another search could end elsewhere."]}, "run_times": ["structure search with the learned potential PET-MAD and D3 (153 atoms): 321 s on 16 vCPUs (AMD EPYC).", "r²SCAN+rVV10 potentials and edges of a bulk crystal in our DFT code (18 atoms): 13 s on 16 vCPUs (AMD EPYC).", "HSE06 band edges of a bulk crystal in our DFT code (18 atoms): 25 s on 16 vCPUs (AMD EPYC).", "r²SCAN+rVV10 relaxation of a slab in our DFT code, 3 runs (63 to 153 atoms): 125 to 615 s each on 16 vCPUs (AMD EPYC, Intel Xeon).", "r²SCAN+rVV10 single point of a slab in our DFT code (153 atoms): 650 s on 60 vCPUs (Intel Xeon).", "r²SCAN+rVV10 single point of a slab in our DFT code, 2 runs (63 to 90 atoms): 123 to 129 s each on 16 vCPUs (AMD EPYC)."]}